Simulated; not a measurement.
{"series": "Reactions of HfCl4 in the gas: exchange at Hf–Cl", "what_changes": "the other molecule", "about": "These values are gathered from the members' own records, and the series may have further members that aren't given here. A pair of members is compared in the methods that have both. The methods disagree on it if two put it in opposite orders, each by more than any stated margin, and it's otherwise too close to tell if one is within that margin. Signs are counted likewise. A percentage is null where the mean size is within the margin. Agreement between methods doesn't show that they're right.", "quantities": [{"quantity": "the reaction's enthalpy at 298 K, in kJ/mol", "methods_and_checks": ["Single points in def2-TZVPD in PySCF, on ωB97X-D3(BJ) structures (or in a few cases ωB97X-V's) that the learned potential OrbMol-v2 proposed, with harmonic thermal terms. Each is one reaction of free molecules in the gas, which was listed by rule, and the pair may react faster in another way. Against measurements on small molecules, ωB97M-V missed three of our five marks. Its reaction enthalpies are off by 7 kJ/mol on average (8%) in 27 cases with no transition metal, which passed, and by 20 (24%) in 14 with one, which missed. Its 16 rates of abstraction are off threefold on average, which passed. Its 12 other rates are off twentyfold, and their changes between like cases by 106%, which missed. The worst are its only two of transition metals: Ti(NMe2)4 with NH3 is ten million times too slow, for no known reason, and Fe(CO)4 with H2, which changes spin, 20,000 times too fast. Its 20 activation energies are off by 7 kJ/mol (42%), which missed. In that order CCSD(T), which lacks that Ti case, is off by 6%, 16%, elevenfold, eightfold and 21%. Four more cases have no calculated rate. Nearly all the rates are of silanes and germanes, and none is of Mo, W, Ru, Rh or Ir, nor of an exchange between centres, a silylation, an addition to an oxo or a transfer of O."], "members": [{"member": "HfCl4 + (CH3)2NNH2 → Hf(CH3N(CH3)NH)Cl3 + HCl", "ωB97M-V": 8.0, "PW6B95-D3(BJ)": 12.1, "PBE0-D3(BJ)": 14.2, "r²SCAN-D4": 15.6}, {"member": "HfCl4 + (CH3)3CNH2 → Hf((CH3)3CNH)Cl3 + HCl", "ωB97M-V": 60.3, "PW6B95-D3(BJ)": 62.4, "PBE0-D3(BJ)": 62.1, "r²SCAN-D4": 65.5}, {"member": "HfCl4 + Al(C2H5)3 → Hf(C2H5)Cl3 + Al(C2H5)2Cl", "note": "Its own record has doubts.", "ωB97M-V": 6.6, "PW6B95-D3(BJ)": 7.3, "PBE0-D3(BJ)": 6.8, "r²SCAN-D4": 7.3}, {"member": "HfCl4 + Al(CH3)3 → Hf(CH3)Cl3 + Al(CH3)2Cl", "ωB97M-V": 10.5, "PW6B95-D3(BJ)": 13.0, "PBE0-D3(BJ)": 12.0, "r²SCAN-D4": 12.3}, {"member": "HfCl4 + Al(N(CH3)2)3 → Hf(N(CH3)2)Cl3 + Al(N(CH3)2)2Cl", "note": "Its own record has doubts.", "ωB97M-V": -18.3, "PW6B95-D3(BJ)": -18.0, "PBE0-D3(BJ)": -20.7, "r²SCAN-D4": -18.4}, {"member": "HfCl4 + AlH(CH3)2 → HfHCl3 + Al(CH3)2Cl", "ωB97M-V": 22.5, "PW6B95-D3(BJ)": 27.3, "PBE0-D3(BJ)": 27.0, "r²SCAN-D4": 28.6}, {"member": "HfCl4 + AlH3 → HfHCl3 + AlH2Cl", "ωB97M-V": 31.8, "PW6B95-D3(BJ)": 36.3, "PBE0-D3(BJ)": 36.5, "r²SCAN-D4": 37.6}, {"member": "HfCl4 + AlI3 → HfCl3I + AlClI2", "ωB97M-V": 6.5, "PW6B95-D3(BJ)": 6.3, "PBE0-D3(BJ)": 7.5, "r²SCAN-D4": 5.9}, {"member": "HfCl4 + BBr3 → HfBrCl3 + BBr2Cl", "ωB97M-V": -9.6, "PW6B95-D3(BJ)": -10.2, "PBE0-D3(BJ)": -9.8, "r²SCAN-D4": -9.0}, {"member": "HfCl4 + BH3 → HfHCl3 + BH2Cl", "ωB97M-V": 96.1, "PW6B95-D3(BJ)": 98.0, "PBE0-D3(BJ)": 96.7, "r²SCAN-D4": 101.7}, {"member": "HfCl4 + CH3C(O)OH → Hf(CH3C(O)O)Cl3 + HCl", "note": "Its own record has doubts.", "ωB97M-V": -21.0, "PW6B95-D3(BJ)": -15.1, "PBE0-D3(BJ)": -11.6, "r²SCAN-D4": -16.8}, {"member": "HfCl4 + CH3CH(CH3)OH → Hf(CH3CH(CH3)O)Cl3 + HCl", "ωB97M-V": -11.9, "PW6B95-D3(BJ)": -9.2, "PBE0-D3(BJ)": -7.0, "r²SCAN-D4": -8.6}, {"member": "HfCl4 + CH3CH2OH → Hf(CH3CH2O)Cl3 + HCl", "ωB97M-V": -9.3, "PW6B95-D3(BJ)": -6.7, "PBE0-D3(BJ)": -4.3, "r²SCAN-D4": -6.5}, {"member": "HfCl4 + CH3OH → Hf(CH3O)Cl3 + HCl", "ωB97M-V": -7.0, "PW6B95-D3(BJ)": -4.4, "PBE0-D3(BJ)": -1.6, "r²SCAN-D4": -4.4}, {"member": "HfCl4 + CH3SH → Hf(CH3S)Cl3 + HCl", "ωB97M-V": 65.7, "PW6B95-D3(BJ)": 62.0, "PBE0-D3(BJ)": 61.6, "r²SCAN-D4": 64.6}, {"member": "HfCl4 + Ga(CH3)3 → Hf(CH3)Cl3 + Ga(CH3)2Cl", "ωB97M-V": 33.0, "PW6B95-D3(BJ)": 33.7, "PBE0-D3(BJ)": 32.9, "r²SCAN-D4": 33.7}, {"member": "HfCl4 + GeH4 → HfHCl3 + GeH3Cl", "ωB97M-V": 129.4, "PW6B95-D3(BJ)": 133.2, "PBE0-D3(BJ)": 133.3, "r²SCAN-D4": 139.6}, {"member": "HfCl4 + H2O2 → Hf(OOH)Cl3 + HCl", "ωB97M-V": -0.9, "PW6B95-D3(BJ)": 3.7, "PBE0-D3(BJ)": 7.4, "r²SCAN-D4": -4.1}, {"member": "HfCl4 + HBr → HfBrCl3 + HCl", "ωB97M-V": 2.5, "PW6B95-D3(BJ)": 0.9, "PBE0-D3(BJ)": 0.5, "r²SCAN-D4": 2.6}, {"member": "HfCl4 + HCOOH → Hf(HCOO)Cl3 + HCl", "ωB97M-V": -6.9, "PW6B95-D3(BJ)": -1.0, "PBE0-D3(BJ)": 2.8, "r²SCAN-D4": -2.6}, {"member": "HfCl4 + HI → HfCl3I + HCl", "ωB97M-V": 18.6, "PW6B95-D3(BJ)": 14.3, "PBE0-D3(BJ)": 13.1, "r²SCAN-D4": 17.8}, {"member": "HfCl4 + HN(CH3)2 → Hf(N(CH3)2)Cl3 + HCl", "ωB97M-V": 62.4, "PW6B95-D3(BJ)": 64.1, "PBE0-D3(BJ)": 63.0, "r²SCAN-D4": 64.2}, {"member": "HfCl4 + In(CH3)3 → Hf(CH3)Cl3 + In(CH3)2Cl", "note": "Its own record has doubts.", "ωB97M-V": 21.5, "PW6B95-D3(BJ)": 21.2, "PBE0-D3(BJ)": 20.4, "r²SCAN-D4": 19.4}, {"member": "HfCl4 + N2H4 → Hf(NH2NH)Cl3 + HCl", "ωB97M-V": 17.1, "PW6B95-D3(BJ)": 21.2, "PBE0-D3(BJ)": 21.8, "r²SCAN-D4": 21.1}, {"member": "HfCl4 + PH3 → Hf(PH2)Cl3 + HCl", "ωB97M-V": 144.7, "PW6B95-D3(BJ)": 142.7, "PBE0-D3(BJ)": 137.0, "r²SCAN-D4": 143.8}, {"member": "HfCl4 + Si2Cl6 → Hf(SiCl3)Cl3 + SiCl4", "note": "Its own record has doubts.", "ωB97M-V": 98.2, "PW6B95-D3(BJ)": 98.3, "PBE0-D3(BJ)": 105.4, "r²SCAN-D4": 107.5}, {"member": "HfCl4 + Si2H6 → Hf(SiH3)Cl3 + SiH3Cl", "ωB97M-V": 108.9, "PW6B95-D3(BJ)": 111.4, "PBE0-D3(BJ)": 112.8, "r²SCAN-D4": 117.8}, {"member": "HfCl4 + Si2H6 → HfHCl3 + SiH3SiH2Cl", "ωB97M-V": 109.1, "PW6B95-D3(BJ)": 114.4, "PBE0-D3(BJ)": 113.9, "r²SCAN-D4": 119.2}, {"member": "HfCl4 + SiF4 → HfCl3F + SiClF3", "note": "Its own record has doubts.", "ωB97M-V": 29.7, "PW6B95-D3(BJ)": 34.3, "PBE0-D3(BJ)": 31.7, "r²SCAN-D4": 30.9}, {"member": "HfCl4 + SiH(CH3)3 → HfHCl3 + SiCl(CH3)3", "ωB97M-V": 79.0, "PW6B95-D3(BJ)": 86.2, "PBE0-D3(BJ)": 84.5, "r²SCAN-D4": 88.6}, {"member": "HfCl4 + SiH2Cl2 → Hf(SiHCl2)Cl3 + HCl", "note": "Its own record has doubts.", "ωB97M-V": 194.0, "PW6B95-D3(BJ)": 187.3, "PBE0-D3(BJ)": 185.5, "r²SCAN-D4": 197.8}, {"member": "HfCl4 + SiH2Cl2 → HfHCl3 + SiHCl3", "note": "Its own record has doubts.", "ωB97M-V": 100.1, "PW6B95-D3(BJ)": 106.2, "PBE0-D3(BJ)": 105.1, "r²SCAN-D4": 108.5}, {"member": "HfCl4 + SiH2I2 → HfCl3I + SiH2ClI", "ωB97M-V": 3.0, "PW6B95-D3(BJ)": 2.3, "PBE0-D3(BJ)": 4.0, "r²SCAN-D4": 3.7}, {"member": "HfCl4 + SiH3N(CH3)2 → Hf(N(CH3)2)Cl3 + SiH3Cl", "ωB97M-V": 22.8, "PW6B95-D3(BJ)": 21.9, "PBE0-D3(BJ)": 20.9, "r²SCAN-D4": 21.8}, {"member": "HfCl4 + SiH4 → Hf(SiH3)Cl3 + HCl", "ωB97M-V": 201.7, "PW6B95-D3(BJ)": 198.3, "PBE0-D3(BJ)": 190.7, "r²SCAN-D4": 203.3}, {"member": "HfCl4 + SiHCl3 → Hf(SiCl3)Cl3 + HCl", "note": "Its own record has doubts.", "ωB97M-V": 193.3, "PW6B95-D3(BJ)": 185.3, "PBE0-D3(BJ)": 184.3, "r²SCAN-D4": 196.8}, {"member": "HfCl4 + Zn(C2H5)2 → Hf(C2H5)Cl3 + Zn(C2H5)Cl", "note": "Its own record has doubts.", "ωB97M-V": 19.1, "PW6B95-D3(BJ)": 19.5, "PBE0-D3(BJ)": 18.5, "r²SCAN-D4": 21.9}], "agreement": {"margin": 4.0, "all methods": {"on_each_member's_sign": {"agree": 32, "disagree": 1, "too_close_to_tell": 4}, "on_each_pair's_order": {"agree": 605, "disagree": 1, "too_close_to_tell": 60}}, "PW6B95-D3(BJ) against ωB97M-V": {"on_each_member's_sign": {"agree": 33, "disagree": 0, "too_close_to_tell": 4}, "on_each_pair's_order": {"agree": 615, "disagree": 0, "too_close_to_tell": 51}, "mean_difference": 1.33, "mean_absolute_difference_as_percent_of_the_mean_size": 5.8, "mean_absolute_difference_in_changes_between_members_as_percent_of_their_mean_size": 5.9}, "PBE0-D3(BJ) against ωB97M-V": {"on_each_member's_sign": {"agree": 32, "disagree": 0, "too_close_to_tell": 5}, "on_each_pair's_order": {"agree": 611, "disagree": 0, "too_close_to_tell": 55}, "mean_difference": 1.29, "mean_absolute_difference_as_percent_of_the_mean_size": 7.9, "mean_absolute_difference_in_changes_between_members_as_percent_of_their_mean_size": 8.4}, "r²SCAN-D4 against ωB97M-V": {"on_each_member's_sign": {"agree": 33, "disagree": 0, "too_close_to_tell": 4}, "on_each_pair's_order": {"agree": 614, "disagree": 0, "too_close_to_tell": 52}, "mean_difference": 3.18, "mean_absolute_difference_as_percent_of_the_mean_size": 6.9, "mean_absolute_difference_in_changes_between_members_as_percent_of_their_mean_size": 6.2}}}, {"quantity": "the enthalpy of the fastest path's highest saddle over the free reactants at 298 K, in kJ/mol", "methods_and_checks": ["Single points in def2-TZVPD in PySCF, on ωB97X-D3(BJ) structures (or in a few cases ωB97X-V's) that the learned potential OrbMol-v2 proposed, with harmonic thermal terms. Each is one reaction of free molecules in the gas, which was listed by rule, and the pair may react faster in another way. Against measurements on small molecules, ωB97M-V missed three of our five marks. Its reaction enthalpies are off by 7 kJ/mol on average (8%) in 27 cases with no transition metal, which passed, and by 20 (24%) in 14 with one, which missed. Its 16 rates of abstraction are off threefold on average, which passed. Its 12 other rates are off twentyfold, and their changes between like cases by 106%, which missed. The worst are its only two of transition metals: Ti(NMe2)4 with NH3 is ten million times too slow, for no known reason, and Fe(CO)4 with H2, which changes spin, 20,000 times too fast. Its 20 activation energies are off by 7 kJ/mol (42%), which missed. In that order CCSD(T), which lacks that Ti case, is off by 6%, 16%, elevenfold, eightfold and 21%. Four more cases have no calculated rate. Nearly all the rates are of silanes and germanes, and none is of Mo, W, Ru, Rh or Ir, nor of an exchange between centres, a silylation, an addition to an oxo or a transfer of O."], "members": [{"member": "HfCl4 + (CH3)2NNH2 → Hf(CH3N(CH3)NH)Cl3 + HCl", "ωB97M-V": 7.7, "PW6B95-D3(BJ)": 10.8, "PBE0-D3(BJ)": 8.7, "r²SCAN-D4": 9.1}, {"member": "HfCl4 + (CH3)3CNH2 → Hf((CH3)3CNH)Cl3 + HCl", "ωB97M-V": 51.2, "PW6B95-D3(BJ)": 51.8, "PBE0-D3(BJ)": 48.9, "r²SCAN-D4": 51.6}, {"member": "HfCl4 + Al(C2H5)3 → Hf(C2H5)Cl3 + Al(C2H5)2Cl", "note": "Its own record has doubts.", "ωB97M-V": -22.2, "PW6B95-D3(BJ)": -23.0, "PBE0-D3(BJ)": -18.3, "r²SCAN-D4": -13.1}, {"member": "HfCl4 + BBr3 → HfBrCl3 + BBr2Cl", "ωB97M-V": 7.1, "PW6B95-D3(BJ)": 6.9, "PBE0-D3(BJ)": 6.2, "r²SCAN-D4": 13.4}, {"member": "HfCl4 + CH3C(O)OH → Hf(CH3C(O)O)Cl3 + HCl", "note": "Its own record has doubts.", "ωB97M-V": -13.1, "PW6B95-D3(BJ)": -6.8, "PBE0-D3(BJ)": -10.1, "r²SCAN-D4": -20.6}, {"member": "HfCl4 + CH3CH(CH3)OH → Hf(CH3CH(CH3)O)Cl3 + HCl", "ωB97M-V": -9.9, "PW6B95-D3(BJ)": -5.2, "PBE0-D3(BJ)": -10.8, "r²SCAN-D4": -16.3}, {"member": "HfCl4 + CH3CH2OH → Hf(CH3CH2O)Cl3 + HCl", "ωB97M-V": -7.4, "PW6B95-D3(BJ)": -2.8, "PBE0-D3(BJ)": -8.0, "r²SCAN-D4": -14.0}, {"member": "HfCl4 + CH3OH → Hf(CH3O)Cl3 + HCl", "ωB97M-V": -3.7, "PW6B95-D3(BJ)": 0.8, "PBE0-D3(BJ)": -4.2, "r²SCAN-D4": -11.0}, {"member": "HfCl4 + CH3SH → Hf(CH3S)Cl3 + HCl", "ωB97M-V": 61.1, "PW6B95-D3(BJ)": 55.4, "PBE0-D3(BJ)": 44.8, "r²SCAN-D4": 45.5}, {"member": "HfCl4 + GeH4 → HfHCl3 + GeH3Cl", "ωB97M-V": 141.4, "PW6B95-D3(BJ)": 132.6, "PBE0-D3(BJ)": 133.3, "r²SCAN-D4": 140.9}, {"member": "HfCl4 + H2O2 → Hf(OOH)Cl3 + HCl", "ωB97M-V": -5.9, "PW6B95-D3(BJ)": -0.8, "PBE0-D3(BJ)": -3.2, "r²SCAN-D4": -19.0}, {"member": "HfCl4 + HBr → HfBrCl3 + HCl", "ωB97M-V": 26.2, "PW6B95-D3(BJ)": 20.9, "PBE0-D3(BJ)": 10.9, "r²SCAN-D4": 8.3}, {"member": "HfCl4 + HCOOH → Hf(HCOO)Cl3 + HCl", "ωB97M-V": 2.6, "PW6B95-D3(BJ)": 7.7, "PBE0-D3(BJ)": 9.0, "r²SCAN-D4": 3.4}, {"member": "HfCl4 + HI → HfCl3I + HCl", "ωB97M-V": 40.9, "PW6B95-D3(BJ)": 31.5, "PBE0-D3(BJ)": 21.5, "r²SCAN-D4": 21.5}, {"member": "HfCl4 + HN(CH3)2 → Hf(N(CH3)2)Cl3 + HCl", "ωB97M-V": 54.9, "PW6B95-D3(BJ)": 57.0, "PBE0-D3(BJ)": 51.7, "r²SCAN-D4": 52.3}, {"member": "HfCl4 + In(CH3)3 → Hf(CH3)Cl3 + In(CH3)2Cl", "note": "Its own record has doubts.", "ωB97M-V": -27.1, "PW6B95-D3(BJ)": -29.3, "PBE0-D3(BJ)": -22.5, "r²SCAN-D4": -23.0}, {"member": "HfCl4 + N2H4 → Hf(NH2NH)Cl3 + HCl", "ωB97M-V": 10.7, "PW6B95-D3(BJ)": 14.3, "PBE0-D3(BJ)": 10.3, "r²SCAN-D4": 8.3}, {"member": "HfCl4 + PH3 → Hf(PH2)Cl3 + HCl", "ωB97M-V": 150.2, "PW6B95-D3(BJ)": 142.9, "PBE0-D3(BJ)": 127.5, "r²SCAN-D4": 131.4}, {"member": "HfCl4 + Si2Cl6 → Hf(SiCl3)Cl3 + SiCl4", "note": "Its own record has doubts.", "ωB97M-V": 176.9, "PW6B95-D3(BJ)": 158.2, "PBE0-D3(BJ)": 173.2, "r²SCAN-D4": 188.0}, {"member": "HfCl4 + Si2H6 → Hf(SiH3)Cl3 + SiH3Cl", "ωB97M-V": 151.2, "PW6B95-D3(BJ)": 134.6, "PBE0-D3(BJ)": 138.7, "r²SCAN-D4": 149.4}, {"member": "HfCl4 + Si2H6 → HfHCl3 + SiH3SiH2Cl", "ωB97M-V": 109.6, "PW6B95-D3(BJ)": 99.2, "PBE0-D3(BJ)": 101.5, "r²SCAN-D4": 110.9}, {"member": "HfCl4 + SiF4 → HfCl3F + SiClF3", "note": "Its own record has doubts.", "ωB97M-V": 60.4, "PW6B95-D3(BJ)": 61.4, "PBE0-D3(BJ)": 65.3, "r²SCAN-D4": 60.3}, {"member": "HfCl4 + SiH(CH3)3 → HfHCl3 + SiCl(CH3)3", "ωB97M-V": 91.2, "PW6B95-D3(BJ)": 86.3, "PBE0-D3(BJ)": 84.2, "r²SCAN-D4": 91.7}, {"member": "HfCl4 + SiH2Cl2 → Hf(SiHCl2)Cl3 + HCl", "note": "Its own record has doubts.", "ωB97M-V": 193.9, "PW6B95-D3(BJ)": 180.2, "PBE0-D3(BJ)": 174.5, "r²SCAN-D4": 181.7}, {"member": "HfCl4 + SiH2Cl2 → HfHCl3 + SiHCl3", "note": "Its own record has doubts.", "ωB97M-V": 103.1, "PW6B95-D3(BJ)": 105.3, "PBE0-D3(BJ)": 110.0, "r²SCAN-D4": 116.1}, {"member": "HfCl4 + SiH2I2 → HfCl3I + SiH2ClI", "ωB97M-V": 79.7, "PW6B95-D3(BJ)": 69.3, "PBE0-D3(BJ)": 70.2, "r²SCAN-D4": 78.7}, {"member": "HfCl4 + SiH3N(CH3)2 → Hf(N(CH3)2)Cl3 + SiH3Cl", "ωB97M-V": 20.6, "PW6B95-D3(BJ)": 19.6, "PBE0-D3(BJ)": 20.2, "r²SCAN-D4": 25.6}, {"member": "HfCl4 + SiH4 → Hf(SiH3)Cl3 + HCl", "ωB97M-V": 203.3, "PW6B95-D3(BJ)": 194.1, "PBE0-D3(BJ)": 179.0, "r²SCAN-D4": 186.8}, {"member": "HfCl4 + SiHCl3 → Hf(SiCl3)Cl3 + HCl", "note": "Its own record has doubts.", "ωB97M-V": 198.5, "PW6B95-D3(BJ)": 183.4, "PBE0-D3(BJ)": 177.9, "r²SCAN-D4": 184.1}, {"member": "HfCl4 + Zn(C2H5)2 → Hf(C2H5)Cl3 + Zn(C2H5)Cl", "note": "Its own record has doubts.", "ωB97M-V": -24.9, "PW6B95-D3(BJ)": -31.8, "PBE0-D3(BJ)": -24.1, "r²SCAN-D4": -22.6}], "agreement": {"margin": 4.0, "all methods": {"on_each_member's_sign": {"agree": 26, "disagree": 0, "too_close_to_tell": 4}, "on_each_pair's_order": {"agree": 391, "disagree": 13, "too_close_to_tell": 31}}, "PW6B95-D3(BJ) against ωB97M-V": {"on_each_member's_sign": {"agree": 26, "disagree": 0, "too_close_to_tell": 4}, "on_each_pair's_order": {"agree": 412, "disagree": 1, "too_close_to_tell": 22}, "mean_difference": -3.46, "mean_absolute_difference_as_percent_of_the_mean_size": 9.2, "mean_absolute_difference_in_changes_between_members_as_percent_of_their_mean_size": 10.0}, "PBE0-D3(BJ) against ωB97M-V": {"on_each_member's_sign": {"agree": 27, "disagree": 0, "too_close_to_tell": 3}, "on_each_pair's_order": {"agree": 405, "disagree": 5, "too_close_to_tell": 25}, "mean_difference": -5.4, "mean_absolute_difference_as_percent_of_the_mean_size": 11.2, "mean_absolute_difference_in_changes_between_members_as_percent_of_their_mean_size": 12.6}, "r²SCAN-D4 against ωB97M-V": {"on_each_member's_sign": {"agree": 28, "disagree": 0, "too_close_to_tell": 2}, "on_each_pair's_order": {"agree": 397, "disagree": 10, "too_close_to_tell": 28}, "mean_difference": -3.63, "mean_absolute_difference_as_percent_of_the_mean_size": 10.7, "mean_absolute_difference_in_changes_between_members_as_percent_of_their_mean_size": 12.4}}}]}